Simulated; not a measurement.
{"reaction": "Al(CH3)3 + Si(OH)(OSiH3)3 → Al(OSi(OSiH3)3)(CH3)2 + CH4", "site": "Si(OH)(OSiH3)3 stands for a lone silanol. The surface is silica.", "what": "Exchange. It breaks Al–C and H–O, and makes Al–O and H–C.", "about": "In area-selective deposition, unwanted growth often starts at a few sites or flaws of the surface that should stay bare. This is one first reaction at such a site, of a precursor, a fragment of one, an inhibitor, a co-reactant or a by-product. The second reactant is a small molecule that stands for one site of a surface, and its other groups only cap the bonds that would go on into the solid. It's free in the gas, so it lacks the solid's stiffness, crowding and neighbouring sites, and a cap that bends round and binds can set a value or a trend. Each molecule is taken as a monomer, though some dimerise, as many of Al's do. The entropies and rates are those of two free molecules, so they don't give a chance of sticking to a surface. The reaction was listed by rule, so the same pair may react faster in another way, and its molecules may never have been made. A complex may be held by a cap, and needn't be the lowest. Formulas show which atoms were joined at the start, and no multiple bonds.", "method": {"program": "PySCF 2.15.1, in Gaussian basis sets with density fitting. Elements beyond Kr have scalar-relativistic core potentials, and lighter ones no relativity.", "search": "The learned potential OrbMol-v2 searched each molecule's shapes, conformers and spins. It sought the path from random guesses with the bonds half made, and by drawing the free molecules together, and followed each saddle down on both sides. Isomers of one complex are taken to interconvert freely.", "structures": "The lowest few forms of each molecule and the lowest path's saddles were relaxed in ωB97X-D3(BJ), in def2-TZVP with def2-SVP on C and H. So were that path's intermediates, and the reactants' complex and the deepest one where the potential binds them by over 34 kJ/mol, in one whole spin. That functional also gave the harmonic vibrations (by finite differences), the dipoles, the Mayer bond orders and the Hirshfeld charges, whose free atoms are spherical, spin-restricted Hartree–Fock ones.", "energies": "Single points on those structures in def2-TZVPD, with no counterpoise correction. ωB97M-V is the main method, and each molecule has the spin that is lowest in it. Open shells are unrestricted, and so is a singlet saddle, pair's complex or molecule with a partly filled d shell, where ωB97X-D3(BJ) finds that lower. Those states were tested for stability only in that functional, from which the others start. The d⁰ molecules of Cr, Ru and Os were tested too, unless a doubt says otherwise, but are taken as open shells only where all four functionals prefer that by 8 kJ/mol or more, since exact exchange favours it. Other singlet molecules are restricted and untested. r²SCAN has no exact exchange, and usually puts barriers too low. Spin–orbit coupling is left out, but for the levels of free O, OH and halogen atoms, which are from separate first-order PBE0 runs in our DFT code.", "thermal_terms": "Ideal gases at 1 bar, of rigid rotors with unscaled harmonic vibrations, each in one conformer. The entropy of modes under about 100 cm⁻¹ is damped by Grimme's formula. All the methods share these terms.", "rates": "Transition-state theory from the free reactants over each saddle, with Eckart's tunnelling. That is in series with their meeting, as hard spheres 5 Å across, and with the products' parting, by detailed balance with such a meeting (or for a single product, with its falling apart at kT/h). They're forward rates, in the limit of high pressure, with any complex in a steady state. An error of 10 kJ/mol changes one eightfold at 300 °C. The shared entropies' error can be tenfold too, and isn't in the spread."}, "known_errors": ["Against measurements on small molecules, ωB97M-V missed three of our five marks. Its reaction enthalpies are off by 7 kJ/mol on average (8%) in 27 cases with no transition metal, which passed, and by 20 (24%) in 14 with one, which missed. Its 16 rates of abstraction are off threefold on average, which passed. Its 12 other rates are off twentyfold, and their changes between like cases by 106%, which missed. The worst are its only two of transition metals: Ti(NMe2)4 with NH3 is ten million times too slow, for no known reason, and Fe(CO)4 with H2, which changes spin, 20,000 times too fast. Its 20 activation energies are off by 7 kJ/mol (42%), which missed. In that order CCSD(T), which lacks that Ti case, is off by 6%, 16%, elevenfold, eightfold and 21%. Four more cases have no calculated rate. Nearly all the rates are of silanes and germanes, and none is of Mo, W, Ru, Rh or Ir, nor of an exchange between centres, a silylation, an addition to an oxo or a transfer of O.", "In 47 random cases with a rate, most of them small, a separate search from other random starts gave one over ten times higher in 1 (2%), by 300,000 times, and over ten times lower in 2.", "DFT refines only the potential's lowest saddle for a stage, unless that fails. ", "No site's model was checked against a measurement on a surface. So a small difference between two sites may be chance."], "molecules": {"Al(CH3)3": {"spin": "singlet", "reacting_bonds": ["Al–C 1.96 Å, order 1.05"], "dipole_D": 0.01, "symmetry_number": 6}, "Si(OH)(OSiH3)3": {"spin": "singlet", "reacting_bonds": ["H–O 0.96 Å, order 0.93"], "dipole_D": 0.85, "symmetry_number": 1}, "Al(OSi(OSiH3)3)(CH3)2": {"spin": "singlet", "reacting_bonds": ["Al–O 1.73 Å, order 1.01"], "charges_e": ["Al +0.56"], "dipole_D": 1.75, "symmetry_number": 1}, "CH4": {"spin": "singlet", "reacting_bonds": ["H–C 1.10 Å, order 1.00"], "dipole_D": 0.0, "symmetry_number": 12}}, "reaction_enthalpy_at_298_K_kJ_mol": {"ωB97M-V": -180.0, "PW6B95-D3(BJ)": -189.5, "PBE0-D3(BJ)": -177.7, "r²SCAN-D4": -186.2, "range": "11.8 kJ/mol, 6% of their mean size", "signs": "agree"}, "of_which_zero_point_kJ_mol": 6.8, "reaction_entropy_at_298_K_J_mol_K": -71.6, "ωB97M-V_reaction_free_energy_at_1_bar_kJ_mol": {"100 °C": -153.8, "200 °C": -147.4, "300 °C": -140.9, "400 °C": -134.4}, "paths": [{"whole_spin": "singlet", "tries": 224, "path": "The lowest found. A lower one may exist.", "stages": [{"saddle_between": "the reactants' complex and the products' complex, by descents on the potential, whose saddle is like this one", "imaginary_mode_cm-1": "1089i", "enthalpy_over_the_free_reactants_at_298_K_kJ_mol": {"ωB97M-V": -30.4, "PW6B95-D3(BJ)": -36.1, "PBE0-D3(BJ)": -39.7, "r²SCAN-D4": -45.2, "range": "14.8 kJ/mol, 39% of their mean size", "signs": "agree"}, "of_which_zero_point_kJ_mol": -0.3, "entropy_at_298_K_J_mol_K": -207.0, "parting": ["Al–C 2.10 Å, order 0.74", "H–O 1.14 Å, order 0.50"], "forming": ["Al–O 1.92 Å, order 0.54", "H–C 1.55 Å, order 0.35"], "other_bonds_between_the_two": ["Al–H 1.82 Å, order 0.14"], "charge_on_the_first_reactants_atoms_e": -0.02, "structure_Å": "Al 0.00 0.00 0.00; C -0.84 -1.57 0.83; H -0.22 -1.97 1.65; H -1.82 -1.32 1.26; H -1.01 -2.40 0.12; C 1.51 0.79 1.23; H 1.94 1.77 0.97; H 2.26 0.21 1.79; H 0.71 1.00 1.97; C -0.98 1.43 -0.88; H -0.31 2.11 -1.44; H -1.74 1.05 -1.60; H -1.53 2.05 -0.15; O 1.53 -0.58 -1.00; H 1.82 -0.02 -0.05; Si 2.08 -2.09 -1.32; O 0.99 -2.85 -2.24; Si -0.52 -2.67 -2.85; H -0.47 -2.89 -4.32; H -1.42 -3.67 -2.22; H -1.02 -1.30 -2.56; O 3.50 -1.98 -2.10; Si 4.99 -2.64 -1.88; H 5.66 -2.01 -0.73; H 4.87 -4.10 -1.64; H 5.77 -2.41 -3.12; O 2.32 -2.90 0.06; Si 1.76 -4.22 0.86; H 0.49 -4.69 0.26; H 2.78 -5.30 0.76; H 1.55 -3.86 2.28"}], "lowest_complexes_found": [{"what": "the reactants' complex", "enthalpy_over_the_free_reactants_at_298_K_kJ_mol": {"ωB97M-V": -75.3, "PW6B95-D3(BJ)": -77.2, "PBE0-D3(BJ)": -74.4, "r²SCAN-D4": -75.1, "range": "2.8 kJ/mol, 4% of their mean size", "signs": "agree"}, "entropy_at_298_K_J_mol_K": -196.6, "parting": ["Al–C 1.98 Å, order 1.04", "H–O 0.96 Å, order 0.89"], "forming": ["Al–O 2.02 Å, order 0.40", "H–C 2.81 Å, order 0.00"], "charge_on_the_first_reactants_atoms_e": -0.24}]}], "rates": {"°C": [100, 200, 300, 400], "log10_rate_constant_cm3_per_molecule_and_s": {"ωB97M-V": [-12.9, -13.6, -14.1, -14.3], "PW6B95-D3(BJ)": [-12.2, -13.0, -13.5, -13.9], "PBE0-D3(BJ)": [-11.7, -12.6, -13.2, -13.6], "r²SCAN-D4": [-10.9, -12.0, -12.7, -13.2], "range": [2.0, 1.6, 1.4, 1.1]}, "ωB97M-V_log10_chance_per_collision": [-3.4, -4.2, -4.6, -4.9], "ωB97M-V_limited_at_300_°C_by": "a saddle", "ωB97M-V_tunnelling_factor_at_the_highest_saddle": [1.0, 1.0, 1.0, 1.0]}, "doubts": ["Some of these results are doubtful; see the notes after them."], "notes_on_the_results": {"doubts": ["In the product the new group has bent back and binds the metal again (Al–H 2.10 Å, order 0.17), which lowers its enthalpy and entropy. A surface may not allow that, unless it's by a neighbouring group of the site itself.", "Its highest saddle lies below the free reactants in electronic energy, where transition-state theory overstates the rate. No barrier was sought on the way into the complex before it."]}, "run_times": ["search over shapes, conformers and spins, with the learned potential OrbMol-v2, 3 runs (5 to 18 atoms): 9 to 70 s each on 4 vCPUs (AMD EPYC, Intel Xeon).", "ωB97X-D3(BJ) relaxations and vibrations, and single points in four functionals, in PySCF, 2 runs (5 to 13 atoms): 15 to 320 s each on 4 vCPUs (AMD EPYC).", "ωB97X-D3(BJ) relaxations and vibrations, and single points in four functionals, in PySCF, 2 runs (18 to 26 atoms): 841 to 4,273 s each on 16 vCPUs (AMD EPYC).", "search over shapes, conformers and spins, with the learned potential OrbMol-v2 (26 atoms): 172 s on 16 vCPUs (AMD EPYC).", "search for a reaction's path, with the learned potential OrbMol-v2, 2 runs (31 atoms): 918 to 1,276 s each on 16 vCPUs (AMD EPYC).", "ωB97X-D3(BJ) saddle search and vibrations, and single points in four functionals, in PySCF (31 atoms): 2,497 s on 32 vCPUs (Intel Xeon).", "ωB97X-D3(BJ) relaxation of a complex, its vibrations, and single points in four functionals, in PySCF (31 atoms): 3,549 s on 32 vCPUs (Intel Xeon)."]}